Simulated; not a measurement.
{"formula": "La3Cu2Ga4", "space_group": "Cm", "property": "orbital make-up of the electronic states", "method": {"name": "r²SCAN, with Löwdin's projections of the states", "program": "our DFT code", "known_error": "In our tests on 61 crystals, our DFT code and VASP agreed within 0.05 eV on a centre and 1 point on a share nine times in ten, but another choice of orbitals often changes a share by 10 to 60% of itself, and typically moves a centre by 0.1 eV, or by 0.3 for an early metal's d and 0.7 for a metal's p."}, "notes": ["Our DFT code projects the states on free atoms' orbitals, made orthogonal by Löwdin's method, and our own script averages over energy, so counts and shares are approximate.", "A shell's centre is the mean energy of the middle 80% of its filled states, over all its element's atoms, and its marks are the means around their 10% and 90% points. Its count includes its share of the bonds, so a formally empty shell has one too.", "Energies are from the Fermi level, and states are counted down to −12 eV, or −17 for La 5d, Ga 4s and Ga 4p. A shell may have gaps between its marks, so its centre is a mean and needn't be a level. Weight in a distant band can pull a mark far out, and the centre too.", "Densities of states are of both spins, and are converged to about 5%, except beside narrow peaks and in dips. Those at the Fermi level are averaged over about 0.1 eV, so beside a steep edge they take in its tail.", "The rest of the states lies in shells that aren't named, such as most elements' outer s, or in no orbital, as between the atoms. Most metals' empty p shells aren't projected on, so their neighbours' counts and shares take in part of that weight.", "The d shell of La is wide enough to take in part of the neighbours' states, so its weight in the filled states and at the Fermi level can be too high.", "The f shell of La is empty in the free atom, so its count is mixed in from other states, and its weight in the filled states and at the Fermi level depends much on the projection."], "structure": {"cell": {"a": 10.908, "b": 4.546, "c": 16.759, "beta": 108.43}, "sites": [["La", "2a", 0, 0, 0], ["La", "2a", 0.0262, 0, 0.4813], ["La", "2a", 0.3274, 0, 0.6562], ["La", "2a", 0.3656, 0, 0.1429], ["La", "2a", 0.666, 0, 0.3392], ["La", "2a", 0.6961, 0, 0.8075], ["Cu", "2a", 0.2518, 0, 0.9422], ["Cu", "2a", 0.5869, 0, 0.6101], ["Cu", "2a", 0.7636, 0, 0.5292], ["Cu", "2a", 0.915, 0, 0.2737], ["Ga", "2a", 0.0346, 0, 0.6672], ["Ga", "2a", 0.1009, 0, 0.2049], ["Ga", "2a", 0.3261, 0, 0.4757], ["Ga", "2a", 0.3631, 0, 0.3293], ["Ga", "2a", 0.4306, 0, 0.8686], ["Ga", "2a", 0.6701, 0, 0.1468], ["Ga", "2a", 0.6976, 0, 0.9962], ["Ga", "2a", 0.9991, 0, 0.8109]], "relaxed_in": "r²SCAN", "starting_structure": "a guess, made by putting other elements into another crystal's structure, and relaxing or resizing it with learned potentials"}, "values": {"filled_shells": {"La 5d": {"electrons_per_atom": 2.2, "centre_eV": -2.18, "lower_mark_eV": -6.2, "upper_mark_eV": -0.3}, "La 4f": {"electrons_per_atom": 0.2, "centre_eV": -1.45, "lower_mark_eV": -4.1, "upper_mark_eV": -0.2}, "Cu 3d": {"electrons_per_atom": 9.7, "centre_eV": -2.96, "lower_mark_eV": -3.3, "upper_mark_eV": -2.3}, "Ga 4s": {"electrons_per_atom": 1.1, "centre_eV": -6.27, "lower_mark_eV": -8.1, "upper_mark_eV": -2.7}, "Ga 4p": {"electrons_per_atom": 2.2, "centre_eV": -2.15, "lower_mark_eV": -5.9, "upper_mark_eV": -0.4}}, "states_at_the_fermi_level_per_eV_per_atom": 0.47, "mean_states_per_eV_per_atom_in_ranges_from_the_fermi_level": {"−1.5 to 0 eV": 0.63, "−0.3 to 0 eV": 0.58, "0 to 0.3 eV": 0.29, "0 to 1.5 eV": 0.57}, "shares_at_the_fermi_level_percent": {"La 5d": 45, "Ga 4p": 34, "La 4f": 6, "Cu 3d": 5, "Ga 4s": 2, "the rest": 9}, "states_at_the_fermi_level_per_eV_per_atom_of_its_element": {"La 5d": 0.64, "La 4f": 0.078, "Cu 3d": 0.096, "Ga 4s": 0.022, "Ga 4p": 0.35}}, "ground_state": {"method": "r²SCAN", "program": "our DFT code", "energy_above_hull_meV_per_atom": 30, "magnetic_order": "none"}, "notes_on_the_results": {"notes": ["Within 1.5 eV of the Fermi level the density of states, per eV and atom and averaged over about 0.1 eV, is highest (0.77) at +0.90 eV. Within 1.5 eV of the Fermi level it is lowest (0.27) at +0.20 eV."]}, "run_times": {"this_property": ["Our DFT code, r²SCAN single point with density of states (18 atoms, 9×9×9 k-mesh, 16×16×16 k-mesh for the density of states): 21 min on 16 vCPUs (Intel Xeon)."]}}